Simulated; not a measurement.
{"film": "amorphous In–Ga oxide (In:Ga = 3:1)", "defect": "one H in an oxygen vacancy", "series": "Single H atoms in oxygen vacancies in amorphous In–Ga oxide (In:Ga = 3:1), from site to site", "method": "Plane-wave PAW DFT in our DFT code, at the one k-point (¼, ¼, ¼) and at the film's own fixed lattice. r²SCAN found the structures, with the middle of a smooth cutoff at 330 eV in the searches and then at 540 eV. HSE06, DD-PBE0 and HISS are single points at those structures, at 510 eV. DD-PBE0 has 1/ε∞ = 0.255 of exact exchange, by the film's calculated ε∞, and HISS is a double range-separated hybrid. An even number of electrons was relaxed without spin, and then tested for a lower magnetic state in r²SCAN, but in the hybrids only at saddles with a narrow gap. \"HSE06, relaxed\" is no single point, but has each structure converged again in HSE06. At each charge DFT relaxed starting structures about the site, and for a full shell that stayed there a learned potential proposed more. The lowest form at the site was taken, which needn't be the lowest in the cell. Where hops were searched, it then settled, step by step, into any lower minimum that it reaches with its electrons kept, either over less than 0.2 eV or, if that minimum is no hop away, by a way no higher than its lowest hop. Values are for the settled form unless they say otherwise. Only forms with the H on metal were searched, and a hydroxyl beside trapped electrons may lie lower. Further electrons count as the defect's if a metal within 4.2 Å of the H has a good share of them, so their trap may be a new bond beside it. Some starts at −1 moved metals or an O by 1 to 3 Å to make room for one, and how fast such a form arises is unknown. The learned potential followed up only the first round of those starts, and only where that gave a new or lower form. A hop moves an O or H by over 1.5 Å to another site, or changes what an H is bonded to. It keeps any trapped electrons at every minimum and saddle on its way, and in r²SCAN has a barrier back of at least 0.15 eV. Its barrier is r²SCAN's highest saddle over the start, with no zero-point energy or correction for images. Where it has several, those within 0.1 eV of that one were tested too, and some lower ones, as where its prefactor is large. Its rate adds the waiting time over any of them that lengthens the wait by a quarter or more in some method. An untested one may still be the slowest. A rate is along that one way, and counts no time in any minimum but the start. A hop's end may fall further. A single hop may be undone, so these aren't the activation energies of diffusion. Climbing-image nudged elastic bands (NEBs) ran towards the likeliest neighbouring minima. A saddle was sought at each hump, and any that converged was relaxed down both sides, until saddles, or NEBs with no hump, joined the two ends, or a few rounds had run. The lowest hops found are given, with each sort of end in turn. Rates are from harmonic transition-state theory with quantum modes and no thermal expansion, times Skodje and Truhlar's tunnelling factor for a parabolic barrier. A prefactor is one saddle's rate divided by exp(−barrier/kT), so it includes the zero-point energy, which the barrier leaves out. Every method's rate has r²SCAN's prefactor, in which any other mode within 15 cm⁻¹ of zero counts as 15. The modes are the whole cell's, at the lower cutoff. Structures and charges are r²SCAN's. In, Ga and Zn count as bonded to O within 2.65, 2.35 and 2.5 Å, and to H within 2.45, 2.2 and 2.25. A bond to O is broken or made if it passes that by 0.15 Å on both sides. Coordinates are in Å from the O, the vacant site, the H or the middle of two H.", "film's_making": "The film is modelled by 8 cubic, periodic and stoichiometric cells of 180 atoms, with no surface and no hydrogen of their own. A learned potential cooled each from a melt, at 10 K/ps from 1,900 to 700 K, at no pressure. r²SCAN relaxed the cells to zero pressure, though a cube keeps a shear stress of about 1 GPa, and aged them: it put a vacancy (neutral, and +2) or a proton at each O, or a hydride beside each metal atom, relaxed, undid that and relaxed again, and kept any form that was over 0.04 eV lower with no O–O or metal–metal bond. A wider search can still find lower ones. A sputtered or ALD film isn't made so, and its structure may differ.", "known_errors": "At 34 sites r²SCAN's search was repeated with twice the effort and another seed. Of their 50 lowest barriers, 37 stayed within 0.05 eV. The rest moved by a median of 24%, and three several-fold, mostly as the defect began in another form. At the full cutoff and with opposite finite differences, 12 hops' r²SCAN prefactors moved by 0.08 of a decade (root mean square; 20%), but the harmonic approximation itself wasn't tested. Converged again in cells eight times as large, in r²SCAN at the lower cutoff, 61 barriers moved by 0.10 eV (root mean square; 12% of their mean), and most where the defect rearranges the film widely. Nine more had saddles whose filled level lay over r²SCAN's conduction edge or within 0.3 eV of it, and at least four of those ionised. Even with their electrons kept at the defect, the nine fell by 25% on average (17% in HSE06 at those structures), and two by over 75%. At the same structures, 31 r²SCAN barriers differed in VASP by 0.05 eV (root mean square; 6%). Against the RPA at the same structures, 36 barriers of defects with H were on average 12% lower in r²SCAN, and 7 to 8% in HSE06 and DD-PBE0, while HISS's scattered by 12%. For 24 of bare vacancies, the root mean square difference was 5% in HSE06 and DD-PBE0, 10% in r²SCAN and 14% in HISS.", "lab_check": "We found no measured barrier or rate that is known to be this defect's, so these values are unchecked. Models of films' anneals and transistors' drift that were built on like calculations have missed their tests against measurements.", "cell": {"atoms": "In54 Ga18 O108", "side_Å": 13.25, "film's_density_g/cm³": 6.51}, "site": "cell 8, site 112 (In3Ga), an O that was chosen at random, apart from its cell's others", "charges": [{"charge": "+1", "start": {"vacant_O_site_in_the_perfect_film": {"its_metals_(and_how_many_O_each_has)": "Ga at 1.92 Å (5 O), In at 2.11 Å (6 O), In at 2.16 Å (5 O), In at 2.49 Å (6 O)", "Bader_charge_e": -1.3, "electron's_potential_energy_over_the_mean_at_O_eV": -0.34}, "hydrogen_is": "H on metal", "hydrogen": [{"nearest_O_Å": 2.874, "its_metals": "In at 1.89 Å (5 O), In at 1.97 Å (4 O)", "Bader_charge_e": -0.46}]}, "search": "36 relaxations at neighbouring places, 29 NEBs and 33 saddles", "hops": [{"hop": "H moves among the metals", "saddles_on_the_way": 1, "H_moves_Å": [2.83], "film's_change": {"furthest_move": "O by 2.61 Å", "move_over_0.5_Å": "2 O, 2 Ga and 1 In", "bonds_broken": "3 In–O and 2 Ga–O", "bonds_made": "1 In–O"}, "saddle": {"its_unstable_mode_moves_most": "O", "hydrogen": [{"nearest_O_Å": 2.313, "its_metals": "In at 1.82 Å (5 O), In at 1.96 Å (4 O)", "Bader_charge_e": -0.41}], "moving_O's_metals": "Ga at 1.85 Å (4 O), In at 2.15 Å (4 O), In at 2.32 Å (6 O)", "atoms_within_3.5_Å_of_the_moving_O_xyz": "O 0.00 0.00 0.00; Ga -1.81 0.32 -0.11; In 0.89 -1.73 -0.91; In 0.29 1.98 1.16; H 1.78 -0.12 -1.58; O -1.57 0.77 1.79; In 1.17 1.53 -2.06; In -0.50 -0.81 2.80; O -2.65 -0.89 -1.21; O 0.10 2.96 -0.77; O -2.42 1.98 -0.63; O 1.56 -0.65 2.79; O 0.03 -1.94 -2.76; O 2.38 2.11 1.14; O 2.64 -2.19 0.07", "imaginary_wavenumber_cm⁻¹": 118}, "end": {"hydrogen_is": "H on metal", "hydrogen": [{"nearest_O_Å": 2.391, "its_metals": "Ga at 1.83 Å (4 O), In at 1.92 Å (4 O)", "Bader_charge_e": -0.47}]}, "end_over_the_start_eV": {"r²SCAN": 0.47, "HSE06": 0.39, "DD-PBE0": 0.39, "HISS": 0.34, "HSE06, relaxed": 0.36}, "barrier_eV": {"r²SCAN": 1.07, "HSE06": 1.01, "DD-PBE0": 1.01, "HISS": 0.98, "HSE06, relaxed": 0.99}, "barrier's_range_across_methods": {"eV": 0.09, "percent_of_their_mean": 9}, "repeats": [{"method": "r²SCAN in VASP 6.6.1, with its usual PAW potentials (In_d, Ga_d, Zn, O and H), at 600 eV and at the same k-point and structures. Where a filled level lies within 0.5 eV of the conduction edge, the lower of a singlet and a triplet is taken. A charged cell's PBEsol start warns of BRMIX, as it begins from neutral atoms.", "barrier_eV": 1.13}], "zero-point_change_eV": 0.03, "rates": {"100 °C": {"prefactor_THz": 2.2, "log10_of_the_rate_per_second": {"r²SCAN": -2.2, "HSE06": -1.3, "DD-PBE0": -1.3, "HISS": -0.9, "HSE06, relaxed": -1.1}, "range_in_decades": 1.3, "H's_rate_over_D's": 0.9}, "250 °C": {"prefactor_THz": 3.0, "log10_of_the_rate_per_second": {"r²SCAN": 2.1, "HSE06": 2.7, "DD-PBE0": 2.7, "HISS": 3.0, "HSE06, relaxed": 2.9}, "range_in_decades": 0.9, "H's_rate_over_D's": 0.9}, "400 °C": {"prefactor_THz": 3.4, "log10_of_the_rate_per_second": {"r²SCAN": 4.5, "HSE06": 5.0, "DD-PBE0": 5.0, "HISS": 5.2, "HSE06, relaxed": 5.1}, "range_in_decades": 0.7, "H's_rate_over_D's": 1.0}}}, {"hop": "from H on metal to a hydroxyl", "saddles_on_the_way": 1, "H_moves_Å": [2.27], "film's_change": {"furthest_move": "In by 0.43 Å", "bonds_broken": "1 In–O"}, "saddle": {"its_unstable_mode_moves_most": "H", "hydrogen": [{"nearest_O_Å": 1.543, "its_metals": "In at 1.93 Å (4 O)", "Bader_charge_e": -0.02}], "atoms_within_3.5_Å_of_the_moving_H_xyz": "H 0.00 0.00 0.00; O 1.54 0.09 0.13; In -1.10 1.08 -1.16; O 0.31 -2.36 0.79; Ga 1.94 -0.36 -1.65; In -1.56 -2.07 -0.02; O 0.13 1.77 1.98; O 0.42 0.24 -2.64; O 0.53 2.60 -0.91; In 1.93 -1.34 1.75; In 1.87 2.22 0.72; In -1.94 1.91 2.03; O -2.14 2.66 0.03", "imaginary_wavenumber_cm⁻¹": 1200}, "end": {"hydrogen_is": "a hydroxyl", "hydrogen": [{"nearest_O_Å": 0.977, "next_O_Å": 2.42, "between_those_O_Å": 2.81, "nearest_O's_metals": "Ga at 1.96 Å (4 O), In at 2.30 Å (6 O), In at 2.33 Å (5 O)", "Bader_charge_e": 0.56}], "trapped_electrons": {"of_the_highest_filled_level": "In with 4 O has 22% (and gains 0.78 e), In with 4 O has 11% (and gains 0.36 e)", "closest_of_those_metals": "In–In at 3.08 Å, against 3.70 in the perfect film"}}, "end_over_the_start_eV": {"r²SCAN": 0.02, "HSE06": -0.03, "DD-PBE0": -0.02, "HISS": 0.17, "HSE06, relaxed": -0.04}, "barrier_eV": {"r²SCAN": 1.25, "HSE06": 1.34, "DD-PBE0": 1.35, "HISS": 1.61, "HSE06, relaxed": 1.33}, "barrier's_range_across_methods": {"eV": 0.36, "percent_of_their_mean": 26}, "zero-point_change_eV": -0.07, "rates": {"100 °C": {"prefactor_THz": 570.0, "log10_of_the_rate_per_second": {"r²SCAN": -2.1, "HSE06": -3.3, "DD-PBE0": -3.5, "HISS": -7.0, "HSE06, relaxed": -3.2}, "range_in_decades": 4.9, "H's_rate_over_D's": 3.1}, "250 °C": {"prefactor_THz": 220.0, "log10_of_the_rate_per_second": {"r²SCAN": 2.3, "HSE06": 1.5, "DD-PBE0": 1.3, "HISS": -1.2, "HSE06, relaxed": 1.5}, "range_in_decades": 3.5, "H's_rate_over_D's": 2.0}, "400 °C": {"prefactor_THz": 150.0, "log10_of_the_rate_per_second": {"r²SCAN": 4.9, "HSE06": 4.2, "DD-PBE0": 4.1, "HISS": 2.1, "HSE06, relaxed": 4.2}, "range_in_decades": 2.7, "H's_rate_over_D's": 1.7}}}, {"hop": "from H on metal to a hydroxyl", "saddles_on_the_way": 1, "H_moves_Å": [3.03], "film's_change": {"furthest_move": "In by 0.53 Å", "move_over_0.5_Å": "1 In", "bonds_broken": "1 In–O"}, "saddle": {"its_unstable_mode_moves_most": "H", "hydrogen": [{"nearest_O_Å": 1.576, "its_metals": "In at 1.95 Å (4 O), In at 2.38 Å (5 O)", "Bader_charge_e": -0.05}], "atoms_within_3.5_Å_of_the_moving_H_xyz": "H 0.00 0.00 0.00; O 0.58 1.01 1.06; In -0.49 0.48 -1.82; In -1.49 1.36 1.26; O 2.51 -0.45 -0.61; O -1.58 2.17 -0.72; O 1.11 2.01 -1.67; In -0.99 -2.64 -0.74; In 2.53 1.60 -0.10; O 0.90 -2.90 0.00; O -0.09 -1.65 2.80; In 2.57 -1.92 0.94; O -2.96 -0.06 1.72; O 1.00 -0.35 -3.31", "imaginary_wavenumber_cm⁻¹": 1212}, "end": {"hydrogen_is": "a hydroxyl", "hydrogen": [{"nearest_O_Å": 0.983, "next_O_Å": 2.02, "between_those_O_Å": 2.96, "nearest_O's_metals": "In at 2.20 Å (5 O), In at 2.27 Å (6 O), In at 2.55 Å (6 O)", "Bader_charge_e": 0.6}], "trapped_electrons": {"of_the_highest_filled_level": "In with 4 O has 25% (and gains 0.76 e), In with 4 O has 13% (and gains 0.36 e)", "closest_of_those_metals": "In–In at 3.01 Å, against 3.70 in the perfect film"}}, "end_over_the_start_eV": {"r²SCAN": -0.76, "HSE06": -0.8, "DD-PBE0": -0.79, "HISS": -0.63, "HSE06, relaxed": -0.8}, "barrier_eV": {"r²SCAN": 1.29, "HSE06": 1.4, "DD-PBE0": 1.42, "HISS": 1.66, "HSE06, relaxed": 1.4}, "barrier's_range_across_methods": {"eV": 0.37, "percent_of_their_mean": 25}, "zero-point_change_eV": -0.08, "rates": {"100 °C": {"prefactor_THz": 390.0, "log10_of_the_rate_per_second": {"r²SCAN": -2.9, "HSE06": -4.3, "DD-PBE0": -4.5, "HISS": -7.8, "HSE06, relaxed": -4.3}, "range_in_decades": 4.9, "H's_rate_over_D's": 3.2}, "250 °C": {"prefactor_THz": 140.0, "log10_of_the_rate_per_second": {"r²SCAN": 1.7, "HSE06": 0.7, "DD-PBE0": 0.5, "HISS": -1.8, "HSE06, relaxed": 0.7}, "range_in_decades": 3.5, "H's_rate_over_D's": 2.0}, "400 °C": {"prefactor_THz": 97.0, "log10_of_the_rate_per_second": {"r²SCAN": 4.3, "HSE06": 3.5, "DD-PBE0": 3.4, "HISS": 1.6, "HSE06, relaxed": 3.5}, "range_in_decades": 2.7, "H's_rate_over_D's": 1.7}}}]}], "note_on_the_runs": "A run of rough relaxations has up to four, with the time of all and the steps of the longest.", "run_times": ["rough r²SCAN relaxations of a search, in our DFT code, 9 runs (180 atoms): 268 to 511 s each on 8 vCPUs (AMD EPYC, Intel Xeon).", "rough r²SCAN bands, with their saddles and descents, in our DFT code, 29 runs (180 atoms): 109 to 2,963 s each on 8 vCPUs (AMD EPYC, Intel Xeon).", "r²SCAN saddle search and single point, in our DFT code, 3 runs (180 atoms): 240 to 270 s each on 8 vCPUs (AMD EPYC).", "single points in HSE06, DD-PBE0, HISS, with the search for lower states, in our DFT code, 6 runs (180 atoms): 43 to 63 s each on one H100.", "HSE06 saddle search and single point, in our DFT code, 3 runs (180 atoms): 32 to 35 s each on one H100.", "r²SCAN relaxation and single point, in our DFT code, 3 runs (180 atoms): 220 to 970 s each on 8 vCPUs (AMD EPYC, Intel Xeon).", "HSE06 relaxation and single point, in our DFT code, 3 runs (180 atoms): 24 to 28 s each on one H100.", "the whole cell's rough r²SCAN force constants, by finite differences, in our DFT code, 4 runs (180 atoms): 200 to 223 s each on one H100."]}